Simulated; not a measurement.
{"material": "Fddd Ag₂SO₄(011) on P-4m2 Ga₂AsP(100) [zincblende (110)]", "family": "junctions of semiconductors and insulators", "design": {"substrate": "Ga2AsP", "film": "Ag2SO4", "fit": 1}, "method": "One abrupt interface between two stoichiometric slabs in vacuum, at 0 K, with the film strained to the substrate. Indices are on the axes of each space group's standard setting. Each crystal was relaxed beforehand in r²SCAN+rVV10 in VASP. The learned potential PET-MAD ranked its faces and endings, and with D3 chose the arrangement, and but for magnetic metals and some other magnets set the film's thinning and inner displacements and each slab's far face, which DFT holds as they are. r²SCAN+rVV10 in our DFT code (PAW, 480 eV, dipole correction) relaxed up to 6 Å on each side of the interface, and the same atoms of each slab alone, for up to three pairs of endings. The values are those of the pair with the highest work of separation less the cost of its two cuts, which is the potential's less what the bare slabs gain in DFT. Band edges are those of the unstrained bulk crystals in HSE06, plus any spin–orbit shift from r²SCAN in VASP, lined up by the atoms' potentials in each slab's middle, and followed to the interface along any field there.", "check_against_measurements": {"summary": "The valence offsets were compared with published measurements on 103 pairs, whatever face was measured, and the conduction offsets on 40, many of them derived from measured gaps. They were 0.91 and 0.93 eV off (root mean square). Half of the valence offsets were within 0.38 eV, but 19 missed by over 1 eV, and the worst by 3.9 eV. Sorted afterwards, those with a face that is said to be made neutral by a partly filled plane, or with a warning of a field, did no better than predicting no change, and those with a gap of over 6 eV were about 1.2 eV off. The work and the dipole are unchecked. About a fifth of the library was added after this comparison: most of its magnets, ordered alloys and semimetals, every crystal of over 24 atoms, and those with Pr, Nd or a noble gas.", "properties": {"valence offset": {"bar": "missed, with a mean error in a change of 0.92 eV, against a bar of 0.35 and 1.76 for predicting no change", "least_change_taken_as_resolved": "0.95 eV"}, "conduction offset": {"bar": "missed, with a mean error in a change of 0.70 eV, against a bar of 0.35 and 1.42 for predicting no change", "least_change_taken_as_resolved": "0.95 eV"}}}, "known_limit": "Our DFT code often warns that a k-mesh, which is shifted off Γ, lacks the crystal's symmetry. For 107 bulk crystals with that warning, the HSE06 gaps were within 0.1 eV of VASP's. Its effect on the slabs is untested.", "warnings": ["Under this face, Ga₂AsP's ordered cell has planes with unlike shares of As and P, where a random alloy's are alike. So its bare levels and the values belong to this ordering and ending, and needn't be the alloy's.", "Ga₂AsP is a small ordered cell, which stands for a crystal whose mixed atoms are usually disordered. Its gap and band edges may differ from a random one's by a few tenths of an eV.", "Nothing tests how far the two crystals would react in time, or whether this interface could be grown. Other faces, endings or oxygen contents can give very different values."], "caution": "Some of these results are doubtful; see the notes after them.", "substrate": {"formula": "Ga2AsP", "space_group": "P-4m2", "lattice_lengths_A": [3.912, 3.912, 5.561], "face": "(100)", "cells_in_the_ending": 1, "outer_planes_before_relaxing": "GaP, GaAs at 2.0 Å", "on_the_relaxed_bare_face": "each element's outermost atom lies at a depth of 0.0 Å for P, 0.5 Å for Ga and 2.1 Å for As", "hse06_gap_eV": 1.76, "r2scan_rvv10_gap_without_spin_orbit_coupling_eV": 1.45, "spin_orbit_coupling_included": true, "bare_ionisation_energy_eV": 5.4, "bare_electron_affinity_eV": 3.64}, "film": {"formula": "Ag2SO4", "space_group": "Fddd", "lattice_lengths_A": [5.774, 10.155, 12.617], "face": "(011)", "cells_in_the_ending": 1, "outer_planes_before_relaxing": "Ag₂O₂, S₂O₄ at 1.4 Å, Ag₂O₂ at 2.8 Å", "on_the_relaxed_bare_face": "each element's outermost atom lies at a depth of 0.0 Å for O, 0.3 Å for Ag and 1.2 Å for S", "note": "The lattice lengths are the unstrained crystal's, and the bare levels the strained film's.", "hse06_gap_eV": 3.16, "r2scan_rvv10_gap_without_spin_orbit_coupling_eV": 1.77, "spin_orbit_coupling_included": true, "bare_ionisation_energy_eV": 6.94, "bare_electron_affinity_eV": 3.78}, "fit": "1 cell of Ag₂SO₄(011) on 2 of Ga₂AsP(100), with [100] along [001], in 43.5 Å² and 118 atoms; the film is strained by −3.4% and −3.7% in the plane and +6.2% along its normal", "values": {"valence_offset_eV": -2.2, "conduction_offset_eV": -0.79, "work_of_separation_J_per_m2": 1.39, "shortest_distance_across_A": 1.98, "interface_dipole_eV": -0.66, "alignment": "staggered (type II), with the lower conduction edge in Ag₂SO₄ and the higher valence edge in Ga₂AsP"}, "standard_errors": {}, "definitions": {"valence_offset_eV": "The film's valence edge less the substrate's.", "conduction_offset_eV": "The film's conduction edge less the substrate's.", "work_of_separation_J_per_m2": "The energy to part the interface into two relaxed slabs, with the film still strained.", "shortest_distance_across_A": "The shortest distance between an atom of the substrate and one of the film.", "interface_dipole_eV": "How far joining raises the film's levels against the substrate's, from where a common vacuum level puts them."}, "search": ["the learned potential PET-MAD, with D3's dispersion, relaxed 32 placings of 2 pairs of endings, and has a work of separation of 1.36 J/m² for this one", "Ga₂AsP ends, before relaxing and in one cell of its face, in GaP, GaAs at 2.0 Å", "Ag₂SO₄ ends, before relaxing and in one cell of its face, in Ag₂O₂, S₂O₄ at 1.4 Å, Ag₂O₂ at 2.8 Å", "Ga₂AsP's indices are on its ordered cell's axes, and its (100) is the (110) face of its parent zincblende"], "other_endings": ["in the same DFT with Ga₂AsP ending in GaAs, GaP at 2.0 Å, which ranks 0.38 J/m² behind: valence offset −2.16 eV, conduction offset −0.75 eV, dipole −0.60 eV and work of separation 1.02 J/m², with a bare ionisation energy of 5.38 eV for Ga₂AsP and O–Ga nearest across (its joined cell's furthest atom, of O, moved 0.94 Å)"], "bonding": "shortest distance across 1.98 Å (O–Ga, the film's atom first); contacts within 1.17 times their covalent radii and 0.7 Å of both atoms' shortest: O–Ga 4.6 per nm² at 1.98–2.11 Å, Ag–P 4.6 per nm² at 2.33–2.34 Å", "structure": {"cell_A": [[0.0, 5.561, 0.0], [-7.824, 0.0, 0.0], [0.0, 0.0, 57.6]], "symbols": "Ga As Ga P Ga As Ga P Ga As Ga P Ga As Ga P Ga As Ga P Ga As Ga P Ga As Ga P Ga As Ga P Ga As Ga P Ga As Ga P Ga As Ga P Ga As Ga P Ag Ag O O O O S S O O O O Ag Ag Ag Ag O O O O S S O O O O Ag Ag Ag Ag O O O O S S O O O O Ag Ag Ag Ag O O O O S S O O O O Ag Ag Ag Ag O O O O S S O O O O Ag Ag", "substrate_atoms": 48, "positions_from_the_learned_potential_A": [[-1.96, 4.55, 7.93], [-3.91, 0.17, 7.19], [-3.91, 1.43, 9.31], [-1.95, 2.78, 9.46], [-1.95, 4.15, 11.41], [-3.91, 0.04, 11.35], [-3.91, 1.44, 13.34], [-1.96, 2.78, 13.34], [-1.96, 4.12, 15.29], [-3.91, 0.0, 15.29], [-3.91, 1.44, 17.25], [-1.96, 2.78, 17.25], [-1.96, 4.12, 19.21], [-3.91, 0.0, 19.21], [-3.91, 1.44, 21.16], [-1.96, 2.78, 21.16], [-1.96, 4.12, 23.12], [-3.91, 0.0, 23.12], [-3.92, 1.41, 25.11], [-1.97, 2.77, 25.03], [-1.97, 4.11, 26.97], [-3.92, 0.0, 27.1], [-3.91, 1.61, 28.98], [-1.94, 2.84, 28.91], [-5.87, 4.55, 7.93], [-7.82, 0.17, 7.19], [-7.82, 1.43, 9.31], [-5.86, 2.78, 9.46], [-5.86, 4.15, 11.41], [-7.82, 0.04, 11.35], [0.0, 1.44, 13.34], [-5.87, 2.78, 13.34], [-5.87, 4.12, 15.29], [0.0, 0.0, 15.29], [0.0, 1.44, 17.25], [-5.87, 2.78, 17.25], [-5.87, 4.12, 19.21], [0.0, 0.0, 19.21], [0.0, 1.44, 21.16], [-5.87, 2.78, 21.16], [-5.87, 4.12, 23.12], [0.0, 0.0, 23.12], [-0.0, 1.42, 25.11], [-5.87, 2.77, 25.03], [-5.86, 4.1, 26.98], [-0.01, 5.52, 27.06], [-0.02, 1.55, 28.91], [-5.9, 2.8, 28.89], [-6.29, 2.96, 50.11], [-2.37, 4.34, 50.11], [-7.08, 0.99, 50.41], [-3.17, 0.75, 50.41], [-1.75, 2.4, 49.33], [-5.66, 4.9, 49.33], [-6.89, 0.18, 49.2], [-2.98, 1.56, 49.2], [-0.24, 4.85, 49.0], [-4.15, 2.45, 49.02], [-2.83, 0.72, 47.97], [-6.74, 1.03, 47.97], [-4.21, 4.32, 47.49], [-0.31, 2.97, 47.49], [-0.98, 0.24, 46.57], [-4.9, 1.49, 46.57], [-2.34, 3.82, 46.11], [-6.26, 3.49, 46.12], [-4.92, 5.16, 45.01], [-1.04, 2.11, 45.02], [-2.25, 2.96, 44.9], [-6.14, 4.33, 44.9], [-3.47, 2.14, 44.78], [-7.34, 5.19, 44.78], [-6.05, 3.49, 43.68], [-2.12, 3.8, 43.68], [-7.31, 1.5, 43.3], [-3.39, 0.24, 43.3], [-4.15, 3.02, 42.3], [-0.25, 4.27, 42.29], [-5.42, 1.03, 41.92], [-1.53, 0.71, 41.92], [-0.17, 2.38, 40.81], [-4.12, 4.89, 40.82], [-5.32, 0.18, 40.7], [-1.4, 1.55, 40.7], [-6.55, 4.92, 40.58], [-2.59, 2.41, 40.58], [-1.3, 0.71, 39.48], [-5.19, 1.02, 39.48], [-2.56, 4.28, 39.1], [-6.47, 3.02, 39.1], [-7.23, 0.23, 38.1], [-3.33, 1.49, 38.1], [-0.67, 3.81, 37.72], [-4.6, 3.49, 37.72], [-3.25, 5.16, 36.62], [-7.2, 2.11, 36.62], [-0.57, 2.96, 36.5], [-4.47, 4.33, 36.5], [-1.8, 2.14, 36.38], [-5.67, 5.19, 36.38], [-4.39, 3.47, 35.28], [-0.48, 3.82, 35.28], [-5.73, 1.38, 34.79], [-1.82, 0.34, 34.82], [-2.52, 3.11, 33.97], [-6.43, 4.05, 33.96], [-4.14, 1.58, 32.99], [-0.03, 0.46, 33.2], [-6.74, 2.37, 32.19], [-2.75, 5.2, 32.58], [-3.98, 0.38, 32.16], [-0.08, 1.48, 32.14], [-5.16, 5.07, 32.3], [-1.34, 2.22, 32.16], [-0.03, 0.71, 30.78], [-3.8, 0.69, 30.71], [-1.74, 4.34, 30.69], [-6.43, 4.4, 30.49]], "relaxed_positions_A": [[-1.96, 4.55, 7.93], [-3.91, 0.17, 7.19], [-3.91, 1.43, 9.31], [-1.95, 2.78, 9.46], [-1.95, 4.15, 11.41], [-3.91, 0.04, 11.35], [-3.91, 1.44, 13.34], [-1.96, 2.78, 13.34], [-1.96, 4.12, 15.29], [-3.91, 0.0, 15.29], [-3.91, 1.44, 17.25], [-1.96, 2.78, 17.25], [-1.96, 4.12, 19.21], [-3.91, 0.0, 19.21], [-3.91, 1.44, 21.16], [-1.96, 2.78, 21.16], [-1.96, 4.12, 23.12], [-3.91, 0.0, 23.12], [-3.92, 1.41, 25.11], [-1.97, 2.76, 25.05], [-1.97, 4.1, 26.98], [-3.92, -0.0, 27.11], [-3.91, 1.61, 28.98], [-1.95, 2.85, 28.95], [-5.87, 4.55, 7.93], [-7.82, 0.17, 7.19], [-7.82, 1.43, 9.31], [-5.86, 2.78, 9.46], [-5.86, 4.15, 11.41], [-7.82, 0.04, 11.35], [0.0, 1.44, 13.34], [-5.87, 2.78, 13.34], [-5.87, 4.12, 15.29], [0.0, 0.0, 15.29], [0.0, 1.44, 17.25], [-5.87, 2.78, 17.25], [-5.87, 4.12, 19.21], [0.0, 0.0, 19.21], [0.0, 1.44, 21.16], [-5.87, 2.78, 21.16], [-5.87, 4.12, 23.12], [0.0, 0.0, 23.12], [-0.0, 1.43, 25.1], [-5.87, 2.77, 25.04], [-5.86, 4.1, 26.98], [-0.01, 5.52, 27.07], [-0.02, 1.56, 28.9], [-5.89, 2.82, 28.93], [-6.33, 2.99, 50.1], [-2.41, 4.36, 50.1], [-7.12, 1.02, 50.4], [-3.21, 0.77, 50.4], [-1.79, 2.42, 49.32], [-5.7, 4.93, 49.32], [-6.93, 0.21, 49.18], [-3.02, 1.59, 49.19], [-0.28, 4.88, 48.99], [-4.19, 2.48, 49.0], [-2.87, 0.74, 47.96], [-6.78, 1.06, 47.96], [-4.25, 4.34, 47.48], [-0.35, 3.0, 47.48], [-1.02, 0.26, 46.56], [-4.94, 1.51, 46.56], [-2.38, 3.84, 46.1], [-6.3, 3.52, 46.1], [-4.96, 5.19, 45.0], [-1.08, 2.13, 45.0], [-2.29, 2.99, 44.89], [-6.18, 4.36, 44.88], [-3.51, 2.16, 44.77], [-7.38, 5.22, 44.77], [-6.08, 3.51, 43.67], [-2.16, 3.83, 43.67], [-7.35, 1.53, 43.29], [-3.43, 0.27, 43.29], [-4.19, 3.04, 42.28], [-0.29, 4.29, 42.28], [-5.46, 1.06, 41.91], [-1.57, 0.74, 41.91], [-0.21, 2.41, 40.8], [-4.16, 4.91, 40.8], [-5.36, 0.21, 40.69], [-1.43, 1.58, 40.69], [-6.59, 4.94, 40.57], [-2.63, 2.44, 40.57], [-1.34, 0.73, 39.47], [-5.23, 1.04, 39.47], [-2.6, 4.31, 39.09], [-6.51, 3.05, 39.09], [-7.27, 0.26, 38.09], [-3.37, 1.51, 38.08], [-0.71, 3.84, 37.71], [-4.64, 3.52, 37.71], [-3.29, 5.19, 36.6], [-7.24, 2.13, 36.61], [-0.61, 2.99, 36.49], [-4.51, 4.36, 36.49], [-1.84, 2.16, 36.37], [-5.71, 5.22, 36.37], [-4.43, 3.5, 35.28], [-0.51, 3.85, 35.27], [-5.78, 1.4, 34.77], [-1.86, 0.38, 34.8], [-2.57, 3.18, 33.92], [-6.49, 4.07, 33.91], [-4.12, 1.54, 33.08], [0.01, 0.55, 33.28], [-6.67, 2.39, 32.21], [-2.67, 5.24, 32.57], [-3.94, 0.38, 32.2], [-0.03, 1.55, 32.18], [-5.08, 5.02, 32.34], [-1.27, 2.32, 32.21], [-0.02, 0.74, 30.85], [-3.81, 0.76, 30.77], [-1.62, 4.43, 30.64], [-6.4, 4.47, 30.5]], "largest_force_eV_per_A": 0.075}, "notes_on_the_results": {"warnings": ["The joined cell has rearranged, moving an atom of Ag in Ag₂SO₄ by 2.1 Å, and another search could end elsewhere."]}, "run_times": ["structure search with the learned potential PET-MAD and D3 (118 atoms): 364 s on 16 vCPUs (AMD EPYC).", "r²SCAN+rVV10 potentials and edges of a bulk crystal in our DFT code, 2 runs (4 to 14 atoms): 7 s each on 16 vCPUs (AMD EPYC, Intel Xeon).", "HSE06 band edges of a bulk crystal in our DFT code, 2 runs (4 to 14 atoms): 6 to 24 s each on 16 vCPUs (AMD EPYC).", "r²SCAN+rVV10 relaxation of a slab in our DFT code, 5 runs (48 to 118 atoms): 40 to 698 s each on 16 vCPUs (AMD EPYC, Intel Xeon).", "r²SCAN+rVV10 single point of a slab in our DFT code, 5 runs (48 to 118 atoms): 35 to 196 s each on 16 vCPUs (AMD EPYC)."]}